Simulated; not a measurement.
{"film": "amorphous In–Ga–Zn oxide (In:Ga:Zn = 3:1:1)", "defect": "an added N₂ molecule", "series": "N₂ molecules in amorphous In–Ga–Zn oxide (In:Ga:Zn = 3:1:1), from site to site", "method": "Plane-wave PAW DFT in our DFT code, at the one k-point (¼, ¼, ¼) and at the film's own fixed lattice. r²SCAN found the structures, with the middle of a smooth cutoff at 330 eV in the searches and then at 540 eV. HSE06, DD-PBE0 and HISS are single points at those structures, at 510 eV. DD-PBE0 has 1/ε∞ = 0.26 of exact exchange, by the film's calculated ε∞, and HISS is a double range-separated hybrid. An even number of electrons was relaxed without spin, and then tested for a lower magnetic state in r²SCAN, but not in the hybrids. \"HSE06, relaxed\" is no single point, but has each structure converged again in HSE06. At each charge DFT relaxed starting structures about the site. Where a first round of those gave a form of the wanted sort, with an even number of electrons, a learned potential proposed more. The lowest form of that sort was taken, which needn't be the lowest in the cell. Where hops were searched, it then settled, step by step, into any lower minimum that it reaches with its charge kept, either over less than 0.2 eV or, if that minimum is no hop away, by a way no higher than its lowest hop. The film wasn't annealed about it. Only whole, neutral N₂ was searched. The first starts lay within about 3.5 Å of the chosen O, and were followed wherever they relaxed to. No dispersion correction was added, which would lower a molecule's energy in the film. Its turning and rattling are treated as harmonic vibrations, which is crude in a wide void. A formation energy counts from the free molecule at rest. The edges are from a 2×2×2 mesh through Γ. Electrons that spread over more than a quarter of the atoms are the band's, and give no value. Atoms' charges and spins, lengths and harmonic wavenumbers are r²SCAN's, the last with all but the defect's own atoms held. A free energy adds the ideal gases, those atoms' modes and an O₂'s spin states, less the chosen O's three modes for each O of the film that those atoms include or replace, and no other change in the film's vibrations or edges. To see whether the glass itself had relaxed, each of r²SCAN's forms was undone and relaxed, which can miss a gain. A form one hop away wasn't, and may include one. It's the end of a hop that was recorded, and others may end lower. In, Ga and Zn count as bonded to O, F or N within 2.65, 2.35 and 2.5 Å, and to Cl within 0.35 more. Two anions are bonded within 2.1 Å, or 2.3 with Cl. A metal's count of O leaves out an added O₂. Its bond to O is broken or made if it passes that length by 0.15 Å on both sides. Coordinates are in Å from the middle of the defect's anions, or from the O that has most of a lone hole, as are a form's distances to the chosen site and to other forms. The film's change leaves out any atom that is added or taken out, with its bonds.", "film's_making": "The film is modelled by 8 cubic, periodic and stoichiometric cells of 168 atoms, with no surface and no hydrogen of their own. A learned potential cooled each from a melt, at 10 K/ps from 1,900 to 700 K, at no pressure. r²SCAN relaxed the cells to zero pressure, though a cube keeps a shear stress of about 1 GPa, and aged them: it put a vacancy (neutral, and +2) or a proton at each O, or a hydride beside each metal atom, relaxed, undid that and relaxed again, and kept any form that was over 0.04 eV lower with no O–O or metal–metal bond. A wider search can still find lower ones. A sputtered or ALD film isn't made so, and its structure may differ.", "known_errors": "At 30 sites of ten such defects in three compositions, r²SCAN's search was repeated with up to twice the starts and other random shakes. Of their 55 forms, 51 kept their energy within 0.05 eV. The other four differed by 0.3 to 0.5 eV (20 to 35% of r²SCAN's mean gap), two each way, so a search can miss a lower form. In cells four times as large, relaxed again in r²SCAN at the lower cutoff and with no new search, 55 formation energies moved by 0.13 eV, and 39 levels by 0.12 (root mean squares; both about 9% of that gap). Those of charged added O, of two holes and of two trapped electrons moved by up to 0.5. At the same structures, 16 r²SCAN levels differed in VASP by 0.04 eV, and 47 formation energies by 0.08 (root mean squares; 3 and 6% of that gap).", "lab_check": "No energy or level of this defect in an amorphous film was compared with a measurement, so those and their trends with composition are unchecked.", "cell": {"atoms": "In42 Ga14 Zn14 O98", "side_Å": 13.07, "film's_density_g/cm³": 6.27}, "site": "cell 5, site 159, an O that was chosen beside its cell's widest void", "cell's_gap_eV": {"r²SCAN": 1.24, "HSE06": 2.33, "DD-PBE0": 3.11, "HISS": 3.23, "HSE06, relaxed": 2.39}, "charges": [{"charge": "0", "starting_structures": "27", "it_is": "an N₂ molecule", "bonds": ["N–N at 1.098 Å"], "its_anions": [{"atom": "N", "its_metals_(and_how_many_O_each_has)": "none", "Bader_charge_e": -0.07}, {"atom": "N", "its_metals_(and_how_many_O_each_has)": "In at 2.59 Å (5 O)", "Bader_charge_e": -0.06}], "from_the_chosen_site_Å": 2.67, "film's_change": {"furthest_move": "O by 0.37 Å"}, "atoms_within_3.5_Å_xyz": "N 0.16 0.52 -0.07; N -0.16 -0.52 0.07; O 1.88 -1.36 1.11; O 0.22 0.96 2.54; O 2.10 0.27 -1.80; O -1.23 -0.78 -2.39; O -2.76 -0.48 -0.03; In -2.36 0.99 -1.43; O -1.68 2.42 0.12; In 2.20 0.66 1.87; In -1.94 -2.18 -0.84; In 2.59 -1.40 -0.79; In 0.52 0.42 -3.09; In -1.67 1.71 2.27; O -0.81 1.96 -2.55; O 2.20 2.59 0.72", "its_own_atoms'_wavenumbers_cm⁻¹": [2337, 319, 280, 222, 168, 143], "formation_energy_eV": {"r²SCAN": 1.34, "HSE06": 1.71, "DD-PBE0": 1.68, "HISS": 1.56, "HSE06, relaxed": 1.7}, "to_add_for_a_free_energy_eV": {"against": "1 bar of N₂", "100 °C": 0.62}}], "note_on_the_runs": "A run of rough relaxations has up to four, with the time of all and the steps of the longest.", "run_times": ["rough r²SCAN relaxations of a search, in our DFT code, 8 runs (168 to 170 atoms): 267 to 1,377 s each on 4 vCPUs (AMD EPYC, Intel Xeon).", "relaxations with a learned potential, and not DFT (170 atoms): 8 s on one shared H100.", "r²SCAN relaxation and single point, in our DFT code, 2 runs (168 to 170 atoms): 273 to 1,097 s each on 8 vCPUs (AMD EPYC, Intel Xeon).", "single points in HSE06, DD-PBE0, HISS, with the search for lower states, in our DFT code (170 atoms): 43 s on one H100.", "HSE06 relaxation and single point, in our DFT code (170 atoms): 24 s on one H100.", "r²SCAN force constants by finite differences, in our DFT code, 2 runs (168 to 170 atoms): 748 to 979 s each on 8 vCPUs (Intel Xeon).", "the molecule N₂ in each method, with its modes, in our DFT code (2 atoms): 130 s on 8 vCPUs (AMD EPYC).", "rough r²SCAN relaxations of a search, in our DFT code (168 atoms): 42 s on 8 vCPUs (AMD EPYC).", "single points in HSE06, DD-PBE0, HISS, with the search for lower states, in our DFT code (168 atoms): 41 s on one H200.", "HSE06 relaxation and single point, in our DFT code (168 atoms): 20 s on one H200.", "single points in r²SCAN, HSE06, DD-PBE0, HISS, with the search for lower states, in our DFT code (168 atoms): 120 s on one H200.", "single points in HSE06, with the search for lower states, in our DFT code (168 atoms): 38 s on one H200."]}